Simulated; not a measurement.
{"formula": "LaMn2GeC", "space_group": "Cmcm", "property": "magnetic ground state among collinear orders", "method": {"name": "r²SCAN", "program": "dft", "known_error": "On metals of V to Ni other than oxides and halides in our tests, it told rightly whether a magnet has a net moment or is an antiferromagnet in 82 of 96, made strong magnets' net moments 14% too large on average, and gave moments to 13 of 22 that have no magnetic order. Its competing phases and elements may have used any of our builds. Put on one zero, their energies agreed within 0.13 meV per atom in nine of ten, but about one magnetic run in fifty ended in another state."}, "notes": ["The moments are spins alone, and a site's is that within a sphere whose radius is about 0.4 of its atom's shortest bond.", "Plain r²SCAN's moments in the antiferromagnetic metals that we tested were about right where the measured ones are large, but 1 to 2 μB too high where those are about 2 μB or less. Plain r²SCAN also gives moments, small or large, to many metals that have no magnetic order."], "caution": "Some of these results are doubtful; see the notes after them.", "values": {"magnetic_order": "antiferromagnetic", "kind_of_order_is_decided_in_this_method": true, "net_moment_μB_per_formula_unit": 0.0, "site_moments_μB": {"Mn": [2.88, -2.88], "Ge": [0.07, -0.07]}, "list_of_orders": [{"order": "spins opposed in all of the Mn–Mn pairs at 2.77 Å, all at 2.98 Å and all at 3.80 Å", "energy_meV_per_magnetic_atom": -151}, {"order": "the ground state's order (spins opposed in none of the Mn–Mn pairs at 2.77 Å, all at 2.98 Å and all at 3.80 Å)", "energy_meV_per_magnetic_atom": -130}, {"order": "spins opposed in none of the Mn–Mn pairs at 2.77 Å, all at 2.98 Å and none at 3.80 Å", "energy_meV_per_magnetic_atom": -127}, {"order": "spins opposed in all of the Mn–Mn pairs at 2.77 Å, all at 2.98 Å and none at 3.80 Å", "energy_meV_per_magnetic_atom": -121}, {"order": "parallel spins", "energy_meV_per_magnetic_atom": 0}]}, "structure": {"cell": {"a": 3.897, "b": 11.485, "c": 7.539}, "sites": [["La", "4c", 0, 0.4561, 0.25], ["Mn", "8f", 0, 0.1639, 0.0542], ["Ge", "4c", 0, 0.7327, 0.25], ["C", "4a", 0, 0, 0]], "relaxed_in": "r²SCAN", "starting_structure": "a guess, made by putting other elements into a structure that a learned potential had relaxed, and scaling its cell"}, "ground_state": {"method": "r²SCAN", "program": "dft", "energy_above_hull_meV_per_atom": 59}, "notes_on_the_results": {"notes": ["By their coarse meshes of k-points, the list's energies can be several meV off.", "Spins are opposed in all of the Mn–Mn pairs at 2.89 Å and in none at 2.95 Å. The spins form alternating (010) layers, 2.0 to 3.8 Å apart.", "This is the lowest state found from 24 collinear starts. The list's distances and energies, per Mn, are from rougher runs with fewer k-points, on the structure relaxed from parallel spins. With the two compared states relaxed and with the full k-points, this state lies 158 meV per Mn below parallel spins. The order that is lowest in the list ends 2.6 meV per Mn above this one. The list leaves out further states, from −95 up."]}}